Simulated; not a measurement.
{"material": "P6₃/mmc GaS(0001) on P-3m1 CaMg₂N₂(0001)", "family": "junctions of semiconductors and insulators", "design": {"substrate": "CaMg2N2", "film": "GaS", "fit": 1}, "method": "One abrupt interface between two stoichiometric slabs in vacuum, at 0 K, with the film strained to the substrate. Indices are on the axes of each space group's standard setting. Each crystal was relaxed beforehand in r²SCAN+rVV10 in VASP. The learned potential PET-MAD ranked its faces and endings, and with D3 chose the arrangement, and but for magnetic metals and some other magnets set the film's thinning and inner displacements and each slab's far face, which DFT holds as they are. r²SCAN+rVV10 in our DFT code (PAW, 480 eV, dipole correction) relaxed up to 6 Å on each side of the interface, and the same atoms of each slab alone, for up to three pairs of endings. The values are those of the pair with the highest work of separation less the cost of its two cuts, which is the potential's less what the bare slabs gain in DFT. Band edges are those of the unstrained bulk crystals in HSE06, plus any spin–orbit shift from r²SCAN in VASP, lined up by the atoms' potentials in each slab's middle, and followed to the interface along any field there.", "check_against_measurements": {"summary": "The valence offsets were compared with published measurements on 103 pairs, whatever face was measured, and the conduction offsets on 40, many of them derived from measured gaps. They were 0.91 and 0.93 eV off (root mean square). Half of the valence offsets were within 0.38 eV, but 19 missed by over 1 eV, and the worst by 3.9 eV. Sorted afterwards, those with a face that is said to be made neutral by a partly filled plane, or with a warning of a field, did no better than predicting no change, and those with a gap of over 6 eV were about 1.2 eV off. The work and the dipole are unchecked. About a fifth of the library was added after this comparison: most of its magnets, ordered alloys and semimetals, every crystal of over 24 atoms, and those with Pr, Nd or a noble gas.", "properties": {"valence offset": {"bar": "missed, with a mean error in a change of 0.92 eV, against a bar of 0.35 and 1.76 for predicting no change", "least_change_taken_as_resolved": "0.95 eV"}, "conduction offset": {"bar": "missed, with a mean error in a change of 0.70 eV, against a bar of 0.35 and 1.42 for predicting no change", "least_change_taken_as_resolved": "0.95 eV"}}}, "warnings": ["Nothing tests how far the two crystals would react in time, or whether this interface could be grown. Other faces, endings or oxygen contents can give very different values."], "caution": "Some of these results are doubtful; see the notes after them.", "substrate": {"formula": "CaMg2N2", "space_group": "P-3m1", "lattice_lengths_A": [3.523, 3.523, 6.041], "face": "(0001)", "cells_in_the_ending": 1, "outer_planes_before_relaxing": "Mg, N at 0.6 Å, Ca at 2.2 Å", "on_the_relaxed_bare_face": "each element's outermost atom lies at a depth of 0.0 Å for Mg, 0.6 Å for N and 2.2 Å for Ca", "hse06_gap_eV": 3.31, "r2scan_rvv10_gap_without_spin_orbit_coupling_eV": 2.78, "spin_orbit_coupling_included": false, "bare_ionisation_energy_eV": 3.78, "bare_electron_affinity_eV": 0.47}, "film": {"formula": "GaS", "space_group": "P6_3/mmc", "lattice_lengths_A": [3.578, 3.578, 15.471], "face": "(0001)", "cells_in_the_ending": 1, "outer_planes_before_relaxing": "S, Ga at 1.1 Å", "on_the_relaxed_bare_face": "each element's outermost atom lies at a depth of 0.0 Å for S and 1.1 Å for Ga", "note": "The lattice lengths are the unstrained crystal's, and the bare levels the strained film's.", "hse06_gap_eV": 2.28, "r2scan_rvv10_gap_without_spin_orbit_coupling_eV": 1.82, "spin_orbit_coupling_included": true, "bare_ionisation_energy_eV": 6.04, "bare_electron_affinity_eV": 3.76}, "fit": "1 cell of GaS(0001) on 1 of CaMg₂N₂(0001), with [1-210] along [11-20], in 10.7 Å² and 27 atoms; the film is strained by −1.5% and −1.5% in the plane and +1.1% along its normal", "values": {"valence_offset_eV": -1.63, "conduction_offset_eV": -2.66, "work_of_separation_J_per_m2": 0.5, "shortest_distance_across_A": 2.73, "interface_dipole_eV": 0.63, "alignment": "staggered (type II), with the lower conduction edge in GaS and the higher valence edge in CaMg₂N₂"}, "standard_errors": {"valence_offset_eV": 0.2, "conduction_offset_eV": 0.2, "interface_dipole_eV": 0.2}, "definitions": {"valence_offset_eV": "The film's valence edge less the substrate's.", "conduction_offset_eV": "The film's conduction edge less the substrate's.", "work_of_separation_J_per_m2": "The energy to part the interface into two relaxed slabs, with the film still strained.", "shortest_distance_across_A": "The shortest distance between an atom of the substrate and one of the film.", "interface_dipole_eV": "How far joining raises the film's levels against the substrate's, from where a common vacuum level puts them.", "standard_errors": "Rough allowances for tied endings, a field in a slab, charge in r²SCAN's bands or a semimetal's gap on the k-mesh. They aren't statistical, and leave out the method's own error."}, "search": ["the learned potential PET-MAD, with D3's dispersion, relaxed 32 placings, and has a work of separation of 0.95 J/m² for this one", "CaMg₂N₂ ends, before relaxing and in one cell of its face, in Mg, N at 0.6 Å, Ca at 2.2 Å", "GaS ends, before relaxing and in one cell of its face, in S, Ga at 1.1 Å"], "other_endings": [], "bonding": "shortest distance across 2.73 Å (S–Mg, the film's atom first); contacts within 1.17 times their covalent radii and 0.7 Å of both atoms' shortest: S–Mg 9.3 per nm² at 2.73 Å", "structure": {"cell_A": [[3.523, 0.0, 0.0], [-1.762, 3.051, 0.0], [0.0, 0.0, 53.76]], "symbols": "Mg N Ca N Mg Mg N Ca N Mg Mg N Ca N Mg S Ga Ga S S Ga Ga S S Ga Ga S", "substrate_atoms": 15, "positions_from_the_learned_potential_A": [[1.76, 1.02, 7.15], [0.0, 2.04, 7.74], [0.01, 0.0, 9.34], [1.76, 1.02, 10.97], [0.0, 2.03, 11.51], [1.76, 1.02, 13.2], [-0.0, 2.03, 13.76], [0.0, 0.0, 15.38], [1.76, 1.02, 16.99], [-0.0, 2.03, 17.55], [1.76, 1.02, 19.26], [0.0, 2.03, 19.75], [1.76, 3.05, 21.44], [1.77, 1.01, 22.96], [0.0, 2.03, 23.63], [-0.01, 2.04, 46.61], [3.52, 0.0, 45.51], [3.52, 0.0, 43.07], [-0.0, 2.04, 41.97], [-0.0, 0.0, 38.78], [-0.0, 2.04, 37.68], [-0.0, 2.04, 35.24], [3.52, 0.0, 34.14], [-0.0, 2.03, 30.96], [1.76, 3.05, 29.87], [1.76, 3.05, 27.43], [-0.0, 2.03, 26.31]], "relaxed_positions_A": [[1.76, 1.02, 7.15], [0.0, 2.04, 7.74], [0.01, 0.0, 9.34], [1.76, 1.02, 10.97], [0.0, 2.03, 11.51], [1.76, 1.02, 13.2], [0.0, 2.03, 13.76], [0.0, 0.0, 15.38], [1.76, 1.02, 16.99], [0.0, 2.03, 17.55], [1.76, 1.02, 19.25], [0.0, 2.03, 19.8], [1.76, 3.05, 21.43], [1.76, 1.02, 22.98], [0.0, 2.03, 23.62], [-0.01, 2.04, 46.65], [3.52, 0.0, 45.55], [3.52, 0.0, 43.1], [-0.0, 2.04, 42.0], [-0.0, 0.0, 38.82], [-0.0, 2.04, 37.72], [-0.0, 2.04, 35.28], [3.52, 0.0, 34.18], [-0.0, 2.03, 30.99], [1.76, 3.05, 29.9], [1.76, 3.05, 27.47], [0.0, 2.03, 26.36]], "largest_force_eV_per_A": 0.018}, "notes_on_the_results": {"warnings": ["In r²SCAN's narrower gaps the two crystals' bands overlap, so charge that passes between them may make the offsets too small."]}, "run_times": ["structure search with the learned potential PET-MAD and D3 (27 atoms): 73 s on 16 vCPUs (AMD EPYC).", "r²SCAN+rVV10 potentials and edges of a bulk crystal in our DFT code, 2 runs (5 to 8 atoms): 5 s each on 16 vCPUs (AMD EPYC).", "HSE06 band edges of a bulk crystal in our DFT code, 2 runs (5 to 8 atoms): 5 s each on 16 vCPUs (AMD EPYC).", "r²SCAN+rVV10 relaxation of a slab in our DFT code, 3 runs (12 to 27 atoms): 22 to 99 s each on 16 vCPUs (AMD EPYC).", "r²SCAN+rVV10 single point of a slab in our DFT code, 3 runs (12 to 27 atoms): 12 to 32 s each on 16 vCPUs (AMD EPYC)."]}